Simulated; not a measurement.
{"reaction": "InF3 + (CH3)2NNH2 → In(CH3N(CH3)NH)F2 + HF", "what": "Protolysis in the gas: the CH3N(CH3)NH of (CH3)2NNH2 takes the place of F on In, and that leaves with its H.", "about": "One reaction of two uncharged molecules in the gas. The first is a precursor for atomic layer or chemical vapour deposition, a fragment of one or the product of its earlier exchanges, and the other a co-reactant, etchant, by-product or radical that it may meet. Such reactions run where doses overlap, and are only analogues of those on a surface. The reaction was listed by rule, so the same pair may react faster in another way, and its molecules may never have been made. Each is taken as a monomer, though some, such as BH3 and many of Al's, dimerise. Formulas show which atoms are joined, and no multiple bonds.", "method": {"program": "PySCF 2.15.1, in Gaussian basis sets with density fitting. Elements beyond Kr have scalar-relativistic core potentials, and lighter ones no relativity.", "search": "The learned potential OrbMol-v2 searched each molecule's shapes, conformers and spins. It sought the path from random guesses with the bonds half made, and by drawing the free molecules together, and followed each saddle down on both sides. Isomers of one complex are taken to interconvert freely.", "structures": "The lowest few forms of each molecule and the lowest path's saddles were relaxed in ωB97X-D3(BJ), in def2-TZVP with def2-SVP on C and H. So were that path's intermediates, and the reactants' complex and the deepest one where the potential binds them by over 34 kJ/mol, in one whole spin. That functional also gave the harmonic vibrations (by finite differences), the dipoles, the Mayer bond orders and the Hirshfeld charges, whose free atoms are spherical, spin-restricted Hartree–Fock ones.", "energies": "Single points on those structures in def2-TZVPD, with no counterpoise correction. ωB97M-V is the main method, and each molecule has the spin that is lowest in it. Open shells are unrestricted, and so is a singlet saddle, pair's complex or molecule with a partly filled d shell, where ωB97X-D3(BJ) finds that lower. Those states were tested for stability only in that functional, from which the others start. The d⁰ molecules of Cr, Ru and Os were tested too, unless a doubt says otherwise, but are taken as open shells only where all four functionals prefer that by 8 kJ/mol or more, since exact exchange favours it. Other singlet molecules are restricted and untested. r²SCAN has no exact exchange, and usually puts barriers too low. Spin–orbit coupling is left out, but for the levels of free O, OH and halogen atoms, which are from separate first-order PBE0 runs in our DFT code.", "CCSD(T)": "On restricted Hartree–Fock orbitals with a frozen core, in def2-TZVPP, plus MP2's change on going to def2-QZVPP. It isn't extrapolated to a complete basis. Transition metals' outer s and p shells, and the d shells of Ga to Br and In to I, are correlated in these valence bases with no counterpoise correction, which overbinds their saddles and complexes (by up to 26 kJ/mol, or 39%, in a few tests in MP2).", "thermal_terms": "Ideal gases at 1 bar, of rigid rotors with unscaled harmonic vibrations, each in one conformer. The entropy of modes under about 100 cm⁻¹ is damped by Grimme's formula. All the methods share these terms.", "rates": "Transition-state theory from the free reactants over each saddle, with Eckart's tunnelling. That is in series with their meeting, as hard spheres 5 Å across, and with the products' parting, by detailed balance with such a meeting (or for a single product, with its falling apart at kT/h). They're forward rates, in the limit of high pressure, with any complex in a steady state. An error of 10 kJ/mol changes one eightfold at 300 °C. The shared entropies' error can be tenfold too, and isn't in the spread."}, "known_errors": ["Against measurements on small molecules, ωB97M-V missed three of our five marks. Its reaction enthalpies are off by 7 kJ/mol on average (8%) in 27 cases with no transition metal, which passed, and by 20 (24%) in 14 with one, which missed. Its 16 rates of abstraction are off threefold on average, which passed. Its 12 other rates are off twentyfold, and their changes between like cases by 106%, which missed. The worst are its only two of transition metals: Ti(NMe2)4 with NH3 is ten million times too slow, for no known reason, and Fe(CO)4 with H2, which changes spin, 20,000 times too fast. Its 20 activation energies are off by 7 kJ/mol (42%), which missed. In that order CCSD(T), which lacks that Ti case, is off by 6%, 16%, elevenfold, eightfold and 21%. Four more cases have no calculated rate. Nearly all the rates are of silanes and germanes, and none is of Mo, W, Ru, Rh or Ir, nor of an exchange between centres, a silylation, an addition to an oxo or a transfer of O.", "In 47 random cases with a rate, most of them small, a separate search from other random starts gave one over ten times higher in 1 (2%), by 300,000 times, and over ten times lower in 2.", "DFT refines only the potential's lowest saddle for a stage, unless that fails. "], "molecules": {"InF3": {"spin": "singlet", "reacting_bonds": ["In–F 1.92 Å, order 0.91"], "charges_e": ["In +0.99"], "dipole_D": 0.01, "symmetry_number": 6}, "(CH3)2NNH2": {"spin": "singlet", "reacting_bonds": ["H–N 1.01 Å, order 0.99"], "dipole_D": 1.7, "symmetry_number": 1}, "In(CH3N(CH3)NH)F2": {"spin": "singlet", "reacting_bonds": ["In–N 2.04 Å, order 1.02; summed over that group's 2 donor atoms, 1.09"], "charges_e": ["In +0.77"], "dipole_D": 4.46, "symmetry_number": 1}, "HF": {"spin": "singlet", "reacting_bonds": ["H–F 0.93 Å, order 0.97"], "dipole_D": 1.9, "symmetry_number": 1}}, "reaction_enthalpy_at_298_K_kJ_mol": {"ωB97M-V": 14.3, "PW6B95-D3(BJ)": 5.5, "PBE0-D3(BJ)": 3.9, "r²SCAN-D4": 3.1, "CCSD(T)": 2.7, "range": "11.6 kJ/mol, of values near zero", "signs": "agree"}, "of_which_zero_point_kJ_mol": -8.7, "reaction_entropy_at_298_K_J_mol_K": -19.5, "ωB97M-V_reaction_free_energy_at_1_bar_kJ_mol": {"100 °C": 22.2, "200 °C": 25.0, "300 °C": 27.7, "400 °C": 30.4}, "paths": [{"whole_spin": "singlet", "tries": 64, "path": "The lowest found. A lower one may exist.", "stages": [{"no_barrier": "On the potential the free products can fall together into the reactants' complex with no barrier. ωB97X-D3(BJ) single points at 20 places on that approach, from +2 to -187 kJ/mol over those molecules in their lowest spins, show none over 4 kJ/mol, though one between two of them wouldn't show, and that functional and basis tend to bind more than ωB97M-V does."}], "lowest_complexes_found": [{"what": "the reactants' complex", "enthalpy_over_the_free_reactants_at_298_K_kJ_mol": {"ωB97M-V": -158.5, "PW6B95-D3(BJ)": -149.8, "PBE0-D3(BJ)": -153.0, "r²SCAN-D4": -158.7, "range": "8.9 kJ/mol, 6% of their mean size", "signs": "agree"}, "entropy_at_298_K_J_mol_K": -162.4, "parting": ["In–F 1.97 Å, order 0.76", "H–N 1.02 Å, order 0.97"], "forming": ["In–N 2.24 Å, order 0.42; summed over that group's 2 donor atoms, 0.44", "H–F 2.19 Å, order 0.04"], "charge_on_the_first_reactants_atoms_e": -0.34}]}], "rates": {"no_saddle": "The methods enter only by the reaction's free energy, so their agreement says nothing of the rate's error.", "°C": [100, 200, 300, 400], "log10_rate_constant_cm3_per_molecule_and_s": {"ωB97M-V": [-12.4, -12.0, -11.7, -11.5], "PW6B95-D3(BJ)": [-11.2, -11.0, -10.9, -10.9], "PBE0-D3(BJ)": [-11.0, -10.9, -10.8, -10.7], "r²SCAN-D4": [-10.9, -10.8, -10.7, -10.7], "CCSD(T)": [-10.8, -10.7, -10.7, -10.6], "range": [1.6, 1.3, 1.0, 0.9]}, "ωB97M-V_log10_chance_per_collision": [-2.9, -2.6, -2.3, -2.2], "ωB97M-V_limited_at_300_°C_by": "the products' parting, so this is only a ceiling, and the need to line up can make the real rate far lower"}, "doubts": ["Some of these results are doubtful; see the notes after them."], "notes_on_the_results": {"doubts": ["At 100 °C and 1 bar a complex's free energy in ωB97M-V is 97 kJ/mol under both the free reactants' and the products'. So once collisions have cooled it the pair can be held there, and the products may come far more slowly than this rate, which counts only free reactants."]}, "run_times": ["search over shapes, conformers and spins, with the learned potential OrbMol-v2, 4 runs (2 to 14 atoms): 12 to 44 s each on 4 vCPUs (AMD EPYC, Intel Xeon).", "ωB97X-D3(BJ) relaxations and vibrations, and single points in four functionals, in PySCF, 3 runs (2 to 12 atoms): 10 to 291 s each on 4 vCPUs (AMD EPYC).", "ωB97X-D3(BJ) relaxations and vibrations, and single points in four functionals, in PySCF (14 atoms): 865 s on 8 vCPUs (AMD EPYC).", "search for a reaction's path, with the learned potential OrbMol-v2 (16 atoms): 703 s on 16 vCPUs (AMD EPYC).", "ωB97X-D3(BJ) single points along a path, in PySCF (16 atoms): 251 s on 8 vCPUs (AMD EPYC).", "ωB97X-D3(BJ) relaxation of a complex, its vibrations, and single points in four functionals, in PySCF (16 atoms): 687 s on 8 vCPUs (AMD EPYC).", "CCSD(T) in a triple-zeta basis, and MP2 in that and a quadruple-zeta one, in PySCF, 2 runs (2 to 4 atoms): 4 to 72 s each on 4 vCPUs (AMD EPYC).", "CCSD(T) in a triple-zeta basis, and MP2 in that and a quadruple-zeta one, in PySCF (12 atoms): 357 s on 8 vCPUs (AMD EPYC).", "CCSD(T) in a triple-zeta basis, and MP2 in that and a quadruple-zeta one, in PySCF (14 atoms): 1,960 s on 16 vCPUs (AMD EPYC)."]}